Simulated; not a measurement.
{"film": "amorphous In₂O₃", "defect": "one added Cl", "series": "Added Cl atoms in amorphous In₂O₃, from site to site", "method": "Plane-wave PAW DFT in our DFT code, at the one k-point (¼, ¼, ¼) and at the film's own fixed lattice. r²SCAN found the structures, with the middle of a smooth cutoff at 330 eV in the searches and then at 540 eV. HSE06, DD-PBE0 and HISS are single points at those structures, at 510 eV. DD-PBE0 has 1/ε∞ = 0.243 of exact exchange, by the film's calculated ε∞, and HISS is a double range-separated hybrid. An even number of electrons was relaxed without spin, and then tested for a lower magnetic state in r²SCAN, but not in the hybrids. \"HSE06, relaxed\" is no single point, but has each structure converged again in HSE06. At each charge DFT relaxed starting structures about the site. Where a first round of those gave a form of the wanted sort, with an even number of electrons, a learned potential proposed more. The lowest form of that sort was taken, which needn't be the lowest in the cell. Where hops were searched, it then settled, step by step, into any lower minimum that it reaches with its charge kept, either over less than 0.2 eV or, if that minimum is no hop away, by a way no higher than its lowest hop. The film wasn't annealed about it. Only the ion Cl⁻ was searched, between the film's atoms or in the place of an O that it pushes out. The first starts lay within about 3.5 Å of the chosen O, and were followed wherever they relaxed to. A hop moves the defect by over 1.5 Å, or changes which anions are bonded to each other. It keeps its charge all the way, and in r²SCAN has a barrier back of at least 0.15 eV. Ways on which the charge leaves for a band weren't aimed at, and don't count. A move of under 2.5 Å counts only if the ion both loses a metal and gains one. Changing places with an O was hardly searched. A hop may only cross the void that it's in, and leaving that can take several times as much, so the lowest doesn't show how mobile it is. A hop's barrier is r²SCAN's highest saddle over the start, with no zero-point energy or correction for images. Where it has several, those within 0.1 eV of that one were tested too, and some lower ones, as where its prefactor is large. Its rate adds the waiting time over any of them that lengthens the wait by a quarter or more in some method. An untested one may still be the slowest. A rate is along that one way, and counts no time in any minimum but the start. A hop's end may fall further. A single hop may be undone, so these aren't the activation energies of diffusion. Climbing-image nudged elastic bands (NEBs) ran towards the likeliest neighbouring minima. A saddle was sought at each hump, and any that converged was relaxed down both sides, until saddles, or NEBs with no hump, joined the two ends, or a few rounds had run. The lowest hops found are given, with each sort of end in turn. Rates are from harmonic transition-state theory with quantum modes and no thermal expansion, times Skodje and Truhlar's tunnelling factor for a parabolic barrier. A prefactor is one saddle's rate divided by exp(−barrier/kT), so it includes the zero-point energy, which the barrier leaves out. Every method's rate has r²SCAN's prefactor, in which any other mode within 15 cm⁻¹ of zero counts as 15. The modes are the whole cell's, at the lower cutoff. Structures and charges are r²SCAN's. A way that was still unjoined after a few rounds of NEBs was dropped, unless those put it under every joined hop, in which case more were run. In, Ga and Zn count as bonded to O, F or N within 2.65, 2.35 and 2.5 Å, and to Cl within 0.35 more. Two anions are bonded within 2.1 Å, or 2.3 with Cl. A metal's count of O leaves out an added O₂. Its bond to O is broken or made if it passes that length by 0.15 Å on both sides.", "film's_making": "The film is modelled by 7 cubic, periodic and stoichiometric cells of 180 atoms, with no surface and no hydrogen of their own. A learned potential cooled each from a melt, at 30 K/ps from 1,900 to 700 K, at no pressure. Most compositions were cooled more slowly, but those like this one then tend to crystallise. 5 more of this film's cells were dropped for beginning to crystallise. r²SCAN relaxed the cells to zero pressure, though a cube keeps a shear stress of about 1 GPa, and aged them: it put a vacancy (neutral, and +2) or a proton at each O, or a hydride beside each metal atom, relaxed, undid that and relaxed again, and kept any form that was over 0.04 eV lower with no O–O or metal–metal bond. A wider search can still find lower ones. A sputtered or ALD film isn't made so, and its structure may differ.", "known_errors": "At 14 sites of seven such defects in two compositions, r²SCAN's search was repeated with about twice the starts and paths. Two, of F and Cl in an O's place, found lower starts and hadn't ended. Of the others' 14 lowest barriers, eight stayed within 0.05 eV, and six fell, by 3 to 23%, so a lower hop is often missed. Converged again in cells four times as large, in r²SCAN at the lower cutoff, 13 barriers moved by 0.06 eV (root mean square; 4% of their mean), and one of them by about 20%. Another, which moves 26 atoms, didn't converge there. At the same structures, 94 r²SCAN barriers, none of them O₂'s, differed in VASP by 0.05 eV (root mean square; 4% of their mean), and the oxide ion's by 9%. Against the RPA at the same structures, 131 barriers of F, Cl, N₂ and the oxide ion differed by 8% in r²SCAN, 4% in HSE06, 5% in DD-PBE0 and 14% in HISS (root mean squares, over their mean of 1.3 eV). These defects' prefactors weren't tested, and nor was the harmonic approximation.", "lab_check": "We know of no measured barrier or rate that is surely this defect's, so these values are unchecked.", "cell": {"atoms": "In72 O108", "side_Å": 13.43, "film's_density_g/cm³": 6.77}, "site": "cell 5, site 174, an O that was chosen at random, apart from its cell's others", "charges": [{"charge": "−1", "start": {"it_is": "a chloride ion", "its_anions": [{"atom": "Cl", "its_metals_(and_how_many_O_each_has)": "In at 2.67 Å (4 O), In at 2.84 Å (5 O), In at 2.87 Å (5 O), In at 2.88 Å (6 O)", "Bader_charge_e": -0.71}]}, "search": "21 relaxations at neighbouring places, 27 NEBs and 20 saddles, some of which may be the same", "hops": [{"hop": "Cl moves to another place", "its_move_Å": 4.59, "its_metals": {"kept": "In", "lost": "In3", "gained": "In"}, "saddles_on_the_way": 2, "film's_change": {"furthest_move": "Cl by 4.59 Å", "move_over_0.5_Å": "1 Cl, 6 O and 1 In", "bonds_broken": "4 In–O", "bonds_made": "5 In–O"}, "saddle": {"its_unstable_mode_moves_most": "Cl", "its_anions": [{"atom": "Cl", "its_metals_(and_how_many_O_each_has)": "In at 2.48 Å (4 O), In at 2.63 Å (5 O), In at 2.76 Å (6 O)", "Bader_charge_e": -0.67}], "atoms_within_3.5_Å_of_the_moving_Cl_xyz": "Cl 0.00 0.00 0.00; In 1.62 1.10 -1.52; In -0.62 -1.43 -2.12; O 1.88 1.81 0.55; In -1.51 -2.07 1.05; O -2.30 -1.39 -0.87; O -0.23 -0.63 2.76; O 0.35 0.34 -3.11; O 0.50 -2.96 1.08; O 1.36 -2.06 -2.07; In 1.37 0.77 2.85; O -0.25 2.16 2.49; O -2.83 -0.53 1.71; In -3.44 0.16 -0.22", "imaginary_wavenumber_cm⁻¹": 59}, "end": {"it_is": "a chloride ion", "its_anions": [{"atom": "Cl", "its_metals_(and_how_many_O_each_has)": "In at 2.53 Å (4 O), In at 2.71 Å (5 O)", "Bader_charge_e": -0.67}]}, "end_over_the_start_eV": {"r²SCAN": 0.35, "HSE06": 0.41, "DD-PBE0": 0.41, "HISS": 0.48, "HSE06, relaxed": 0.38}, "barrier_eV": {"r²SCAN": 1.47, "HSE06": 1.61, "DD-PBE0": 1.61, "HISS": 1.84, "HSE06, relaxed": 1.57}, "barrier's_range_across_methods": {"eV": 0.38, "percent_of_their_mean": 23}, "zero-point_change_eV": -0.02, "rates": {"100 °C": {"prefactor_THz": 2.0, "log10_of_the_rate_per_second": {"r²SCAN": -7.5, "HSE06": -9.5, "DD-PBE0": -9.4, "HISS": -12.6, "HSE06, relaxed": -8.9}, "range_in_decades": 5.1}, "250 °C": {"prefactor_THz": 1.8, "log10_of_the_rate_per_second": {"r²SCAN": -1.9, "HSE06": -3.3, "DD-PBE0": -3.3, "HISS": -5.5, "HSE06, relaxed": -2.9}, "range_in_decades": 3.6}, "400 °C": {"prefactor_THz": 1.7, "log10_of_the_rate_per_second": {"r²SCAN": 1.2, "HSE06": 0.1, "DD-PBE0": 0.2, "HISS": -1.6, "HSE06, relaxed": 0.5}, "range_in_decades": 2.8}}}, {"hop": "Cl moves to another place", "its_move_Å": 4.06, "its_metals": {"kept": "In", "lost": "In3", "gained": "In3"}, "saddles_on_the_way": 1, "film's_change": {"furthest_move": "Cl by 4.06 Å", "move_over_0.5_Å": "1 Cl and 4 O", "bonds_broken": "2 In–O", "bonds_made": "3 In–O"}, "saddle": {"its_unstable_mode_moves_most": "Cl", "its_anions": [{"atom": "Cl", "its_metals_(and_how_many_O_each_has)": "In at 2.43 Å (4 O), In at 2.64 Å (5 O)", "Bader_charge_e": -0.64}], "atoms_within_3.5_Å_of_the_moving_Cl_xyz": "Cl 0.00 0.00 0.00; In -0.50 -0.48 2.33; O 1.02 0.16 -2.35; In -1.38 -2.22 -0.37; O -1.68 1.21 1.95; O 2.30 -1.55 0.67; O 0.64 2.77 -0.52; O -0.65 -2.48 1.54; In -2.97 0.57 0.29; In 2.41 -1.26 -1.36; O -2.07 2.16 -0.82; O -1.92 -1.12 -2.22; In -0.93 2.90 0.91; In -0.44 2.33 -2.25; O 0.49 -2.98 -1.28", "imaginary_wavenumber_cm⁻¹": 41}, "end": {"it_is": "a chloride ion", "its_anions": [{"atom": "Cl", "its_metals_(and_how_many_O_each_has)": "In at 2.49 Å (5 O), In at 2.52 Å (5 O), In at 2.65 Å (5 O), In at 2.87 Å (5 O)", "Bader_charge_e": -0.64}]}, "end_over_the_start_eV": {"r²SCAN": 1.76, "HSE06": 1.82, "DD-PBE0": 1.81, "HISS": 2.04}, "barrier_eV": {"r²SCAN": 1.95, "HSE06": 1.94, "DD-PBE0": 1.94, "HISS": 2.05, "HSE06, relaxed": 1.92}, "barrier's_range_across_methods": {"eV": 0.13, "percent_of_their_mean": 6}, "zero-point_change_eV": 0.01, "rates": {"100 °C": {"prefactor_THz": 0.34, "log10_of_the_rate_per_second": {"r²SCAN": -14.8, "HSE06": -14.7, "DD-PBE0": -14.7, "HISS": -16.2, "HSE06, relaxed": -14.4}, "range_in_decades": 1.7}, "250 °C": {"prefactor_THz": 0.36, "log10_of_the_rate_per_second": {"r²SCAN": -7.3, "HSE06": -7.2, "DD-PBE0": -7.2, "HISS": -8.2, "HSE06, relaxed": -7.0}, "range_in_decades": 1.2}, "400 °C": {"prefactor_THz": 0.36, "log10_of_the_rate_per_second": {"r²SCAN": -3.1, "HSE06": -3.0, "DD-PBE0": -3.0, "HISS": -3.8, "HSE06, relaxed": -2.8}, "range_in_decades": 1.0}}, "notes": ["At the end, relaxing in HSE06 led to another structure, with a move of 0.7 Å, so that has no value.", "In HISS there is little or no barrier back, so the end wouldn't last."]}], "barriers_of_the_other_hops_that_were_found,_in_r²SCAN_at_the_lower_cutoff_eV": [2.17, 2.19, 2.31, 2.99]}], "note_on_the_runs": "A run of rough relaxations has up to four, with the time of all and the steps of the longest.", "run_times": ["rough r²SCAN relaxations of a search, in our DFT code, 6 runs (181 atoms): 247 to 2,682 s each on 4 vCPUs (AMD EPYC, Intel Xeon).", "rough r²SCAN bands, with their saddles and descents, in our DFT code, 27 runs (181 atoms): 282 to 5,629 s each on 4 vCPUs (AMD EPYC, Intel Xeon).", "r²SCAN saddle search and single point, in our DFT code, 2 runs (181 atoms): 342 to 770 s each on 8 vCPUs (AMD EPYC).", "single points in HSE06, DD-PBE0, HISS, with the search for lower states, in our DFT code, 4 runs (181 atoms): 842 to 1,194 s each on 16 vCPUs (AMD EPYC, Intel Xeon).", "HSE06 saddle search and single point, in our DFT code, 2 runs (181 atoms): 1,818 to 2,213 s each on 16 vCPUs (AMD EPYC, Intel Xeon).", "r²SCAN relaxation and single point, in our DFT code, 2 runs (181 atoms): 276 to 580 s each on 8 vCPUs (AMD EPYC, Intel Xeon).", "HSE06 relaxation and single point, in our DFT code, 2 runs (181 atoms): 749 to 2,315 s each on 16 vCPUs (Intel Xeon).", "the whole cell's rough r²SCAN force constants, by finite differences, in our DFT code (181 atoms): 16,708 s on 4 vCPUs (AMD EPYC).", "the whole cell's rough r²SCAN force constants, by finite differences, in our DFT code, 2 runs (181 atoms): 230 to 299 s each on one H100."]}